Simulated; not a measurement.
{"step": "C2H5* → C2H4* + H*", "face": "Mo₃Si(110)", "method": "r²SCAN+rVV10 single points in two plane-wave PAW programs, our DFT code and VASP 6.6.1 (at 600 eV, mostly on its GW or hard potentials, with real-space projectors and from a rough start in RPBE), on a saddle and the minima on its two sides, as rev-vdW-DF2 made them from a learned potential's path. They share the slab of 72 atoms, the k-mesh and the smearing. Both values are without spin, so that they can be compared. rev-vdW-DF2 found no moment at the saddle, though r²SCAN may have a lower, magnetic state. The minima needn't be the lowest states of the reactants and products, and a star marks what is adsorbed. This tests the programs, and says nothing of the functional's own error.", "bonded": {"before": "C to 1 Si", "top": "C to 1 Si; C to 1 Mo; H to 1 Mo and 1 Si", "after": "C to 1 Si; C to 1 Mo; H to 1 Mo and 1 Si"}, "top_above_the_minimum_before_it_eV": {"our DFT code": 1.211, "VASP": 1.205, "difference": "0.006 eV, 0.5% of their mean size"}, "top_above_the_minimum_after_it_eV": {"our DFT code": 0.071, "VASP": 0.072, "difference": "0.001 eV, of values near zero"}, "run_times": ["r²SCAN+rVV10 single point on a slab in our DFT code, with a search for lower electronic states, 3 runs (79 atoms): 181 to 972 s each on 16 vCPUs (AMD EPYC, Intel Xeon)."]}